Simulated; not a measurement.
{"material": "Fm-3m TaN(100) on P4₁2₁2 TeO₂(101)", "family": "metals on semiconductors and insulators", "design": {"substrate": "TeO2", "film": "TaN Fm-3m", "fit": 1}, "method": "One abrupt interface between two stoichiometric slabs in vacuum, at 0 K, with the film strained to the substrate. Indices are on the axes of each space group's standard setting. Each crystal was relaxed beforehand in r²SCAN+rVV10 in VASP. The learned potential PET-MAD ranked its faces and endings, and with D3 chose the arrangement, and but for magnetic metals and some other magnets set the film's thinning and inner displacements and each slab's far face, which DFT holds as they are. r²SCAN+rVV10 in our DFT code (PAW, 480 eV, dipole correction) relaxed up to 6 Å on each side of the interface, and the same atoms of each slab alone, for up to three pairs of endings. The values are those of the pair with the highest work of separation less the cost of its two cuts, which is the potential's less what the bare slabs gain in DFT. Band edges are those of the unstrained bulk crystals in HSE06, plus any spin–orbit shift from r²SCAN in VASP, lined up by the atoms' potentials in each slab's middle, and followed to the interface along any field there.", "check_against_measurements": {"summary": "The barriers were compared with published measurements on 249 pairs, whatever face was measured and with a pair's two barriers related by its measured gap, and were 0.45 eV off for electrons and 0.53 for holes (root mean square), with the largest misses on wide gaps. Their differences between two substrates under one metal beat predicting none, though for electrons only narrowly without the gaps of over 5 eV, but those between two metals on one substrate didn't: they were 0.44 eV off against 0.38, though 70% of those measured at 0.2 eV or more had the right sign. The works were compared with those of 62 pairs, mostly from liquid drops on ceramics or glass and then raised by 28% (the median by which the solid metals' calculated surface energies exceed their liquids' measured surface tensions), and were 0.76 J/m² too high on average, most of all on nitrides, SiC and diamond, and their differences were worse than predicting none (1.04 against 0.54 J/m²). The dipole is unchecked. Where two metals' barriers were calculated to differ by 0.65 eV or more, the measured difference was typically a third of that, so a ranking of metals is the calculation's, and may not hold in real contacts. The 25 electron barriers that were calculated at 0.6 eV or less, with 1.5 eV or more for holes, were 0.5 eV too low on average. About a fifth of the library was added after this comparison: most of its magnets, ordered alloys and semimetals, every crystal of over 24 atoms, and those with Pr, Nd or a noble gas. Eleven electron barriers with those metals, seven of them Cr's, were then 0.77 eV off, or 0.43 without Cr on BN, which was 2.2 eV too low. Three more were stopped unfinished.", "properties": {"electron barrier": {"bar": "missed, with an error in a change of substrate of 0.63 eV, against a bar of 0.40 and 1.31 for predicting no change", "least_change_taken_as_resolved": "0.65 eV"}, "hole barrier": {"bar": "missed, with an error in a change of substrate of 0.80 eV, against a bar of 0.40 and 1.71 for predicting no change", "least_change_taken_as_resolved": "0.8 eV"}}, "failed": {"a barrier's change between two metals on one substrate": "an error of 0.44 eV, against a bar of 0.40 and 0.38 for predicting no change", "work of separation": "an error in a change of 1.04 J/m², against a bar of 0.45 and 0.54 for predicting no change"}}, "known_limit": "Against measurements of liquid metals on crystals with a gap, this method's works of separation did worse than predicting no change. They are those of ideal, clean faces, and can be many times the measured ones, above all on diamond, SiC and nitrides.", "warnings": ["Nothing tests how far the two crystals would react in time, or whether this interface could be grown. Other faces, endings or oxygen contents can give very different values."], "caution": "Some of these results are doubtful; see the notes after them.", "substrate": {"formula": "TeO2", "space_group": "P4_12_12", "lattice_lengths_A": [4.776, 4.776, 7.6], "face": "(101)", "cells_in_the_ending": 1, "outer_planes_before_relaxing": "TeO₂, TeO at 0.9 Å, O at 1.2 Å, TeO at 1.7 Å", "on_the_relaxed_bare_face": "each element's outermost atom lies at a depth of 0.0 Å for O and 0.1 Å for Te", "hse06_gap_eV": 4.13, "r2scan_rvv10_gap_without_spin_orbit_coupling_eV": 3.46, "spin_orbit_coupling_included": true, "bare_ionisation_energy_eV": 7.07, "bare_electron_affinity_eV": 2.94}, "film": {"formula": "TaN", "space_group": "Fm-3m", "lattice_lengths_A": [4.389, 4.389, 4.389], "face": "(100)", "cells_in_the_ending": 1, "outer_planes_before_relaxing": "TaN, TaN at 2.2 Å", "on_the_relaxed_bare_face": "each element's outermost atom lies at a depth of 0.0 Å for N and 0.4 Å for Ta", "note": "The lattice lengths are the unstrained crystal's, and the bare levels the strained film's.", "bare_work_function_eV": 3.16}, "fit": "9 cells of TaN(100) on 2 of TeO₂(101), with [01-1] along [10-1], in 85.7 Å² and 228 atoms; the film is strained by +2.6% and −3.6% in the plane and +0.6% along its normal", "values": {"electron_barrier_eV": 1.2, "hole_barrier_eV": 2.93, "work_of_separation_J_per_m2": 1.96, "shortest_distance_across_A": 1.87, "interface_dipole_eV": -0.98}, "standard_errors": {}, "definitions": {"electron_barrier_eV": "The substrate's conduction edge less the Fermi level.", "hole_barrier_eV": "The Fermi level less the substrate's valence edge.", "work_of_separation_J_per_m2": "The energy to part the interface into two relaxed slabs, with the film still strained.", "shortest_distance_across_A": "The shortest distance between an atom of the substrate and one of the film.", "interface_dipole_eV": "How far joining raises the film's levels against the substrate's, from where a common vacuum level puts them."}, "search": ["the learned potential PET-MAD, with D3's dispersion, relaxed 32 placings, and has a work of separation of 1.75 J/m² for this one", "TeO₂ ends, before relaxing and in one cell of its face, in TeO₂, TeO at 0.9 Å, O at 1.2 Å, TeO at 1.7 Å", "TaN ends, before relaxing and in one cell of its face, in TaN, TaN at 2.2 Å"], "other_endings": [], "bonding": "shortest distance across 1.87 Å (Ta–O, the film's atom first); contacts within 1.17 times their covalent radii and 0.7 Å of both atoms' shortest: Ta–O 5.8 per nm² at 1.87–1.98 Å, Ta–Te 3.5 per nm² at 2.89–3.02 Å", "structure": {"cell_A": [[0.0, 8.976, 0.0], [-9.552, 0.0, 0.0], [0.0, 0.0, 46.08]], "symbols": "Te O O O Te O O Te O O O Te Te O O O Te O O Te O O O Te Te O O O Te O O Te O O O Te Te O O O Te O O Te O O O Te Te O O O Te O O Te O O O Te Te O O O Te O O Te O O O Te Te O O O Te O O Te O O O Te Te O O O Te O O Te O O O Te Te O O O Te O O Te O O O Te Te O O O Te O O Te O O O Te Ta N Ta N Ta N Ta N Ta N Ta N Ta N Ta N Ta N Ta N Ta N Ta N Ta N Ta N Ta N Ta N Ta N Ta N Ta N Ta N Ta N Ta N Ta N Ta N Ta N Ta N Ta N Ta N Ta N Ta N Ta N Ta N Ta N Ta N Ta N Ta N Ta N Ta N Ta N Ta N Ta N Ta N Ta N Ta N Ta N Ta N Ta N Ta N Ta N Ta N Ta N Ta N Ta N Ta N", "substrate_atoms": 120, "positions_from_the_learned_potential_A": [[-0.04, 7.47, 6.67], [-4.05, 5.41, 6.82], [-0.91, 0.23, 6.57], [-0.75, 2.97, 7.07], [-2.1, 1.7, 7.4], [-1.4, 6.71, 7.75], [-3.74, 8.15, 8.16], [-4.61, 4.39, 8.3], [-3.21, 3.12, 8.55], [-3.16, 5.57, 9.44], [-1.66, 1.05, 9.14], [-2.5, 7.32, 9.43], [-0.09, 1.4, 10.58], [-4.12, 7.74, 10.75], [-0.65, 3.18, 10.8], [-1.15, 5.8, 11.3], [-2.28, 4.29, 11.61], [-1.23, 0.51, 11.81], [-3.62, 1.86, 12.23], [-4.67, 7.05, 12.43], [-3.54, 5.57, 12.72], [-3.04, 8.14, 13.24], [-1.73, 3.69, 13.31], [-2.5, 0.96, 13.44], [-0.11, 3.95, 14.64], [-4.12, 1.22, 14.77], [-0.66, 5.74, 14.84], [-1.16, 8.32, 15.36], [-2.28, 6.83, 15.65], [-1.23, 3.05, 15.85], [-3.62, 4.4, 16.27], [-4.67, 0.62, 16.48], [-3.54, 8.11, 16.76], [-3.04, 1.71, 17.29], [-1.73, 6.23, 17.35], [-2.5, 3.5, 17.49], [-0.11, 6.49, 18.68], [-4.12, 3.76, 18.82], [-0.66, 8.29, 18.88], [-1.16, 1.88, 19.41], [-2.28, 0.4, 19.69], [-1.23, 5.59, 19.9], [-3.62, 6.94, 20.32], [-4.69, 3.11, 20.5], [-3.51, 1.67, 20.81], [-3.11, 4.28, 21.39], [-1.74, 8.79, 21.47], [-2.46, 6.02, 21.46], [-0.16, 8.61, 22.77], [-2.95, 4.52, 24.32], [-0.46, 1.15, 23.86], [-0.53, 3.8, 23.51], [-1.9, 2.68, 24.16], [-1.19, 7.44, 23.81], [-3.43, 0.54, 24.47], [-4.74, 4.61, 24.91], [-4.51, 3.1, 26.14], [-4.31, 5.76, 26.4], [-1.34, 2.81, 25.98], [-2.95, 8.2, 25.9], [-4.82, 7.47, 6.67], [-8.83, 5.41, 6.82], [-5.68, 0.23, 6.57], [-5.52, 2.97, 7.07], [-6.88, 1.7, 7.4], [-6.18, 6.71, 7.75], [-8.52, 8.15, 8.16], [-9.38, 4.39, 8.3], [-7.99, 3.12, 8.55], [-7.93, 5.57, 9.44], [-6.44, 1.05, 9.14], [-7.28, 7.32, 9.43], [-4.87, 1.4, 10.58], [-8.89, 7.74, 10.75], [-5.42, 3.18, 10.8], [-5.92, 5.8, 11.3], [-7.05, 4.29, 11.61], [-6.01, 0.51, 11.81], [-8.4, 1.86, 12.23], [-9.44, 7.05, 12.43], [-8.32, 5.57, 12.72], [-7.82, 8.14, 13.24], [-6.51, 3.69, 13.31], [-7.27, 0.96, 13.44], [-4.88, 3.95, 14.64], [-8.9, 1.22, 14.77], [-5.43, 5.74, 14.84], [-5.93, 8.32, 15.36], [-7.05, 6.83, 15.65], [-6.01, 3.05, 15.85], [-8.4, 4.4, 16.27], [-9.44, 0.62, 16.48], [-8.32, 8.11, 16.76], [-7.82, 1.71, 17.29], [-6.51, 6.23, 17.35], [-7.27, 3.5, 17.49], [-4.88, 6.49, 18.68], [-8.9, 3.76, 18.82], [-5.43, 8.29, 18.88], [-5.93, 1.88, 19.41], [-7.05, 0.4, 19.69], [-6.01, 5.59, 19.9], [-8.4, 6.94, 20.32], [-9.38, 3.16, 20.55], [-8.37, 1.61, 20.89], [-7.66, 4.1, 21.18], [-6.49, 8.78, 21.38], [-7.3, 5.95, 21.51], [-4.8, 0.06, 23.03], [-9.21, 5.95, 22.4], [-6.34, 0.42, 24.26], [-5.56, 2.94, 23.59], [-7.38, 2.65, 23.97], [-4.64, 7.21, 23.19], [-8.12, 7.39, 24.21], [-9.28, 5.66, 24.29], [-7.59, 4.61, 24.01], [-7.56, 5.94, 26.27], [-7.45, 2.67, 25.91], [-6.76, 7.8, 25.57], [-6.31, 4.24, 39.15], [-7.9, 2.75, 39.51], [-7.82, 2.75, 37.22], [-6.22, 4.25, 36.97], [-6.28, 4.25, 34.76], [-7.88, 2.75, 34.96], [-7.78, 2.68, 32.75], [-6.2, 4.16, 32.55], [-6.03, 4.19, 30.37], [-7.71, 2.76, 30.43], [-7.63, 2.6, 27.83], [-6.16, 4.24, 28.25], [-6.31, 7.24, 39.15], [-7.9, 5.74, 39.51], [-7.82, 5.74, 37.22], [-6.22, 7.24, 36.97], [-6.28, 7.24, 34.76], [-7.88, 5.75, 34.96], [-7.67, 5.77, 32.75], [-6.09, 7.31, 32.56], [-6.2, 7.36, 30.35], [-7.63, 5.71, 30.5], [-7.74, 5.77, 28.12], [-5.97, 7.21, 28.26], [-6.31, 1.25, 39.15], [-7.9, 8.73, 39.51], [-7.82, 8.74, 37.22], [-6.22, 1.26, 36.97], [-6.28, 1.26, 34.76], [-7.88, 8.74, 34.96], [-7.76, 8.77, 32.75], [-6.14, 1.27, 32.47], [-6.17, 1.23, 30.23], [-7.84, 8.79, 30.52], [-7.63, 8.72, 28.22], [-5.97, 1.23, 27.98], [-3.12, 4.24, 39.15], [-4.71, 2.75, 39.51], [-4.63, 2.75, 37.22], [-3.03, 4.25, 36.97], [-3.1, 4.25, 34.76], [-4.7, 2.75, 34.96], [-4.52, 2.74, 32.75], [-2.92, 4.26, 32.54], [-3.05, 4.3, 30.35], [-4.5, 2.66, 30.48], [-4.46, 2.83, 28.05], [-2.76, 4.23, 28.19], [-3.12, 7.24, 39.15], [-4.71, 5.74, 39.51], [-4.63, 5.74, 37.22], [-3.03, 7.24, 36.97], [-3.1, 7.24, 34.76], [-4.7, 5.75, 34.96], [-4.6, 5.66, 32.75], [-2.99, 7.21, 32.56], [-3.01, 7.19, 30.38], [-4.67, 5.82, 30.58], [-4.43, 5.72, 28.3], [-2.78, 7.17, 28.27], [-3.12, 1.25, 39.15], [-4.71, 8.73, 39.51], [-4.63, 8.74, 37.22], [-3.03, 1.26, 36.97], [-3.1, 1.26, 34.76], [-4.7, 8.74, 34.96], [-4.51, 8.81, 32.76], [-2.84, 1.27, 32.5], [-2.92, 1.2, 30.29], [-4.56, 8.75, 30.55], [-4.35, 8.79, 28.3], [-2.86, 1.42, 28.13], [-9.49, 4.24, 39.15], [-1.53, 2.75, 39.51], [-1.45, 2.75, 37.22], [-9.4, 4.25, 36.97], [-9.46, 4.25, 34.76], [-1.51, 2.75, 34.96], [-1.31, 2.8, 32.75], [-9.24, 4.27, 32.47], [-9.32, 4.23, 30.26], [-1.43, 2.79, 30.48], [-1.2, 2.75, 27.94], [-9.15, 4.21, 27.95], [-9.49, 7.24, 39.15], [-1.53, 5.74, 39.51], [-1.45, 5.74, 37.22], [-9.4, 7.24, 36.97], [-9.46, 7.24, 34.76], [-1.51, 5.75, 34.96], [-1.32, 5.74, 32.77], [-9.27, 7.21, 32.48], [-9.27, 7.19, 30.27], [-1.39, 5.75, 30.55], [-1.18, 5.7, 28.39], [-9.32, 7.28, 28.02], [-9.49, 1.25, 39.15], [-1.53, 8.73, 39.51], [-1.45, 8.74, 37.22], [-9.4, 1.26, 36.97], [-9.46, 1.26, 34.76], [-1.51, 8.74, 34.96], [-1.33, 8.68, 32.75], [-9.39, 1.25, 32.42], [-9.35, 1.32, 30.17], [-1.33, 8.67, 30.48], [-1.3, 8.82, 28.24], [-9.21, 1.21, 27.84]], "relaxed_positions_A": [[-0.04, 7.47, 6.67], [-4.05, 5.41, 6.82], [-0.91, 0.23, 6.57], [-0.75, 2.97, 7.07], [-2.1, 1.7, 7.4], [-1.4, 6.71, 7.75], [-3.74, 8.15, 8.16], [-4.61, 4.39, 8.3], [-3.21, 3.12, 8.55], [-3.16, 5.57, 9.44], [-1.66, 1.05, 9.14], [-2.5, 7.32, 9.43], [-0.09, 1.4, 10.58], [-4.12, 7.74, 10.75], [-0.65, 3.18, 10.8], [-1.15, 5.8, 11.3], [-2.28, 4.29, 11.61], [-1.23, 0.51, 11.81], [-3.62, 1.86, 12.23], [-4.67, 7.05, 12.43], [-3.54, 5.57, 12.72], [-3.04, 8.14, 13.24], [-1.73, 3.69, 13.31], [-2.5, 0.96, 13.44], [-0.11, 3.95, 14.64], [-4.12, 1.22, 14.77], [-0.66, 5.74, 14.84], [-1.16, 8.32, 15.36], [-2.28, 6.83, 15.65], [-1.23, 3.05, 15.85], [-3.62, 4.4, 16.27], [-4.67, 0.62, 16.48], [-3.54, 8.11, 16.76], [-3.04, 1.71, 17.29], [-1.73, 6.23, 17.35], [-2.5, 3.5, 17.49], [-0.11, 6.49, 18.68], [-4.12, 3.76, 18.82], [-0.66, 8.29, 18.88], [-1.16, 1.88, 19.41], [-2.28, 0.4, 19.69], [-1.23, 5.59, 19.9], [-3.62, 6.94, 20.32], [-4.69, 3.11, 20.5], [-3.48, 1.7, 20.78], [-3.17, 4.31, 21.43], [-1.73, 8.8, 21.46], [-2.47, 6.03, 21.47], [-0.14, 8.58, 22.76], [-2.78, 4.5, 24.45], [-0.42, 1.08, 23.89], [-0.38, 3.7, 23.61], [-1.82, 2.64, 24.21], [-1.15, 7.4, 23.78], [-3.39, 0.45, 24.41], [-4.61, 4.6, 24.89], [-4.47, 3.04, 26.09], [-4.39, 5.71, 26.38], [-1.32, 2.68, 26.03], [-2.95, 8.14, 25.9], [-4.82, 7.47, 6.67], [-8.83, 5.41, 6.82], [-5.68, 0.23, 6.57], [-5.52, 2.97, 7.07], [-6.88, 1.7, 7.4], [-6.18, 6.71, 7.75], [-8.52, 8.15, 8.16], [-9.38, 4.39, 8.3], [-7.99, 3.12, 8.55], [-7.93, 5.57, 9.44], [-6.44, 1.05, 9.14], [-7.28, 7.32, 9.43], [-4.87, 1.4, 10.58], [-8.89, 7.74, 10.75], [-5.42, 3.18, 10.8], [-5.92, 5.8, 11.3], [-7.05, 4.29, 11.61], [-6.01, 0.51, 11.81], [-8.4, 1.86, 12.23], [-9.44, 7.05, 12.43], [-8.32, 5.57, 12.72], [-7.82, 8.14, 13.24], [-6.51, 3.69, 13.31], [-7.27, 0.96, 13.44], [-4.88, 3.95, 14.64], [-8.9, 1.22, 14.77], [-5.43, 5.74, 14.84], [-5.93, 8.32, 15.36], [-7.05, 6.83, 15.65], [-6.01, 3.05, 15.85], [-8.4, 4.4, 16.27], [-9.44, 0.62, 16.48], [-8.32, 8.11, 16.76], [-7.82, 1.71, 17.29], [-6.51, 6.23, 17.35], [-7.27, 3.5, 17.49], [-4.88, 6.49, 18.68], [-8.9, 3.76, 18.82], [-5.43, 8.29, 18.88], [-5.93, 1.88, 19.41], [-7.05, 0.4, 19.69], [-6.01, 5.59, 19.9], [-8.4, 6.94, 20.32], [-9.36, 3.15, 20.55], [-8.38, 1.6, 20.87], [-7.64, 4.08, 21.14], [-6.5, 8.77, 21.36], [-7.32, 5.93, 21.51], [-4.73, 0.02, 23.0], [-9.17, 5.86, 22.41], [-6.27, 0.32, 24.21], [-5.53, 2.86, 23.58], [-7.33, 2.61, 23.99], [-4.54, 7.17, 23.1], [-8.06, 7.32, 24.16], [-9.19, 5.62, 24.32], [-7.51, 4.57, 24.0], [-7.54, 5.88, 26.22], [-7.41, 2.64, 25.92], [-6.68, 7.74, 25.53], [-6.49, 4.21, 39.13], [-8.08, 2.71, 39.49], [-8.0, 2.71, 37.2], [-6.41, 4.21, 36.95], [-6.47, 4.21, 34.74], [-8.07, 2.72, 34.95], [-7.65, 2.7, 32.75], [-6.06, 4.19, 32.54], [-6.06, 4.22, 30.33], [-7.64, 2.72, 30.36], [-7.65, 2.58, 27.84], [-6.15, 4.15, 28.21], [-6.49, 7.2, 39.13], [-8.08, 5.71, 39.49], [-8.0, 5.71, 37.2], [-6.41, 7.2, 36.95], [-6.47, 7.2, 34.74], [-8.07, 5.71, 34.95], [-7.65, 5.69, 32.74], [-6.06, 7.2, 32.55], [-6.09, 7.28, 30.34], [-7.64, 5.7, 30.43], [-7.71, 5.68, 28.07], [-6.05, 7.16, 28.26], [-6.49, 1.21, 39.13], [-8.08, 8.7, 39.49], [-8.0, 8.7, 37.2], [-6.41, 1.22, 36.95], [-6.47, 1.22, 34.74], [-8.07, 8.7, 34.95], [-7.64, 8.7, 32.77], [-6.06, 1.22, 32.48], [-6.12, 1.13, 30.24], [-7.74, 8.68, 30.48], [-7.66, 8.71, 28.21], [-5.99, 1.25, 28.07], [-3.31, 4.21, 39.13], [-4.9, 2.71, 39.49], [-4.82, 2.71, 37.2], [-3.22, 4.21, 36.95], [-3.28, 4.21, 34.74], [-4.88, 2.72, 34.95], [-4.46, 2.7, 32.77], [-2.86, 4.2, 32.51], [-3.01, 4.25, 30.29], [-4.53, 2.68, 30.46], [-4.42, 2.83, 27.99], [-2.73, 4.17, 28.13], [-3.31, 7.2, 39.13], [-4.9, 5.71, 39.49], [-4.82, 5.71, 37.2], [-3.22, 7.2, 36.95], [-3.28, 7.2, 34.74], [-4.88, 5.71, 34.95], [-4.44, 5.7, 32.8], [-2.84, 7.2, 32.54], [-3.05, 7.15, 30.37], [-4.61, 5.73, 30.62], [-4.44, 5.6, 28.33], [-2.78, 7.16, 28.31], [-3.31, 1.21, 39.13], [-4.9, 8.7, 39.49], [-4.82, 8.7, 37.2], [-3.22, 1.22, 36.95], [-3.28, 1.22, 34.74], [-4.88, 8.7, 34.95], [-4.45, 8.7, 32.8], [-2.85, 1.23, 32.53], [-3.0, 1.19, 30.32], [-4.53, 8.7, 30.6], [-4.38, 8.75, 28.34], [-2.82, 1.32, 28.23], [-9.68, 4.21, 39.13], [-1.72, 2.71, 39.49], [-1.64, 2.71, 37.2], [-9.59, 4.21, 36.95], [-9.65, 4.21, 34.74], [-1.7, 2.72, 34.95], [-1.24, 2.71, 32.75], [-9.23, 4.2, 32.42], [-9.32, 4.2, 30.18], [-1.36, 2.7, 30.42], [-1.18, 2.7, 28.0], [-9.13, 4.17, 27.87], [-9.68, 7.2, 39.13], [-1.72, 5.71, 39.49], [-1.64, 5.71, 37.2], [-9.59, 7.2, 36.95], [-9.65, 7.2, 34.74], [-1.7, 5.71, 34.95], [-1.24, 5.69, 32.78], [-9.22, 7.19, 32.48], [-9.31, 7.2, 30.27], [-1.38, 5.73, 30.5], [-1.16, 5.61, 28.35], [-9.25, 7.19, 28.01], [-9.68, 1.21, 39.13], [-1.72, 8.7, 39.49], [-1.64, 8.7, 37.2], [-9.59, 1.22, 36.95], [-9.65, 1.22, 34.74], [-1.7, 8.7, 34.95], [-1.24, 8.71, 32.75], [-9.23, 1.22, 32.39], [-9.27, 1.24, 30.14], [-1.38, 8.68, 30.44], [-1.17, 8.76, 28.25], [-9.2, 1.16, 27.78]], "largest_force_eV_per_A": 0.096}, "notes_on_the_results": {"warnings": ["The joined cell has rearranged, moving an atom of O in TeO₂ by 2.7 Å, and another search could end elsewhere.", "The crystals have begun to react or mix, and the values include that. These atoms have lost at least half of their shortest bonds to their own crystal, and are bonded to the other: 3 O of TeO₂ (from Te to Ta) and 1 Te of TeO₂ (from O to Ta)."]}, "run_times": ["structure search with the learned potential PET-MAD and D3 (228 atoms): 501 s on 16 vCPUs (Intel Xeon).", "r²SCAN+rVV10 potentials and edges of a bulk crystal in our DFT code (12 atoms): 5 s on 16 vCPUs (AMD EPYC).", "HSE06 band edges of a bulk crystal in our DFT code (12 atoms): 10 s on 16 vCPUs (AMD EPYC).", "r²SCAN+rVV10 relaxation of a slab in our DFT code, 3 runs (108 to 228 atoms): 113 to 1,583 s each on 16 vCPUs (Intel Xeon).", "r²SCAN+rVV10 single point of a slab in our DFT code (228 atoms): 355 s on 60 vCPUs (Intel Xeon).", "r²SCAN+rVV10 single point of a slab in our DFT code, 2 runs (108 to 120 atoms): 139 to 199 s each on 16 vCPUs (Intel Xeon)."]}